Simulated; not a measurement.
{"formula": "MnCo3Ga2", "space_group": "P-3m1", "property": "surface energy and work function", "of": {"face": "(1 0 -1 1)", "termination": "0.5 Mn (out of Mn2Ga), with Co (out of 3 Co) at 0.81 Å, half a plane of Ga at 1.64 Å, 2 Co (out of 3 Co) at 2.46 Å, Mn1.5Ga (out of Mn2Ga) at 3.29 Å and 3 Co at 4.11 Å beneath it as cut"}, "method": {"name": "r²SCAN on a slab", "program": "dft"}, "notes": ["The cut isn't flat, but goes round some atoms.", "The cut breaks 26.0 Co–Ga (2.43 to 2.53 Å), 21.3 Co–Co (2.81 to 2.88 Å), 16.5 Mn–Co (2.47 to 2.52 Å) and 14.2 Mn–Ga (2.81 to 2.84 Å) bonds per nm², for the two new faces together.", "The slab is bare and stoichiometric. A learned potential (PET-OMat) chose its cut and starting positions, from which r²SCAN relaxed it.", "The remaining notes are on the crystal's structure and ground state.", "r²SCAN can give a metal moments that are too large, or that the real one lacks, and can choose the wrong order."], "caution": "Some of these results are doubtful; see the notes after them.", "values": {"surface_energy_J_per_m2": null, "work_function_eV": null}, "structure": {"cell": {"a": 4.032, "c": 9.896}, "sites": [["Mn", "2d", "1/3", "2/3", 0.1651], ["Co", "2c", 0, 0, 0.2544], ["Co", "2d", "1/3", "2/3", 0.4201], ["Co", "2d", "1/3", "2/3", 0.9176], ["Ga", "1a", 0, 0, 0], ["Ga", "1b", 0, 0, 0.5], ["Ga", "2d", "1/3", "2/3", 0.6754]], "relaxed_in": "r²SCAN", "starting_structure": "a guess, made by putting other elements into another crystal's structure, and relaxing or resizing it with learned potentials", "slab": {"atoms": 96, "thickness_A": 13.2, "surface_cell": {"a": 4.03, "b": 20.99, "gamma": 90.0}}}, "ground_state": {"method": "r²SCAN", "program": "dft", "energy_above_hull_meV_per_atom": 0, "magnetic_order": "antiferromagnetic"}, "notes_on_the_results": {"notes": ["Those differ slightly, which adds to the error of any difference between the runs, and can by itself fail a check.", "The slab, or the cell that it's set against, may not have kept the crystal's state of spins and orbitals. So its figures are unreliable, and none is given as a value."], "on_the_method": {"known_error": "None applies, since it gives no value."}}, "run_times": {"this_property": ["The learned potential PET-OMat, first guess at the structure, which DFT may not use (24 atoms): 12 s on 4 vCPUs (AMD EPYC).", "The learned potential PET-OMat, screening and relaxations of candidate slabs, 3 runs (at most 96 atoms): from 34 s (1 face) to 1.9 min (6 faces) on 16 vCPUs, summing to 4.2 min.", "r²SCAN relaxation in a fixed cell, 4 runs (spin-polarised, cell with vacuum): from 33 s (24 atoms, 81 k-points, 5 steps) to 20 min (96 atoms, 18 k-points, 7 steps) on 16 vCPUs (AMD EPYC), summing to 33 min.", "r²SCAN single point, 9 runs (spin-polarised): from 1.9 min (24 atoms, 196 k-points, cell with vacuum) to 23 min (96 atoms, 42 k-points, cell with vacuum) on 16 vCPUs, summing to 52 min.", "r²SCAN relaxation in a fixed cell (48 atoms, 54 k-points, spin-polarised, cell with vacuum, 6 steps): 77 min on 16 vCPUs (AMD EPYC).", "Together these used 44 vCPU-hours.", "These runs were for 5 cuts of its faces together."]}}